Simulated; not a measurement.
{"reaction": "SiBr4 + AlH(CH3)2 → SiHBr3 + Al(CH3)2Br", "what": "Exchange of ligands in the gas: Br on Si changes places with H on the Al of AlH(CH3)2.", "about": "One reaction of two uncharged molecules in the gas. The first is a precursor for atomic layer or chemical vapour deposition, a fragment of one or the product of its earlier exchanges, and the other a co-reactant, etchant, by-product or radical that it may meet. Such reactions run where doses overlap, and are only analogues of those on a surface. The reaction was listed by rule, so the same pair may react faster in another way, and its molecules may never have been made. Each is taken as a monomer, though some, such as BH3 and many of Al's, dimerise. Formulas show which atoms are joined, and no multiple bonds.", "method": {"program": "PySCF 2.15.1, in Gaussian basis sets with density fitting. Elements beyond Kr have scalar-relativistic core potentials, and lighter ones no relativity.", "search": "The learned potential OrbMol-v2 searched each molecule's shapes, conformers and spins. It sought the path from random guesses with the bonds half made, and by drawing the free molecules together, and followed each saddle down on both sides. Isomers of one complex are taken to interconvert freely.", "structures": "The lowest few forms of each molecule and the lowest path's saddles were relaxed in ωB97X-D3(BJ), in def2-TZVP with def2-SVP on C and H. So were that path's intermediates, and the reactants' complex and the deepest one where the potential binds them by over 34 kJ/mol, in one whole spin. That functional also gave the harmonic vibrations (by finite differences), the dipoles, the Mayer bond orders and the Hirshfeld charges, whose free atoms are spherical, spin-restricted Hartree–Fock ones.", "energies": "Single points on those structures in def2-TZVPD, with no counterpoise correction. ωB97M-V is the main method, and each molecule has the spin that is lowest in it. Open shells are unrestricted, and so is a singlet saddle, pair's complex or molecule with a partly filled d shell, where ωB97X-D3(BJ) finds that lower. Those states were tested for stability only in that functional, from which the others start. The d⁰ molecules of Cr, Ru and Os were tested too, unless a doubt says otherwise, but are taken as open shells only where all four functionals prefer that by 8 kJ/mol or more, since exact exchange favours it. Other singlet molecules are restricted and untested. r²SCAN has no exact exchange, and usually puts barriers too low. Spin–orbit coupling is left out, but for the levels of free O, OH and halogen atoms, which are from separate first-order PBE0 runs in our DFT code.", "CCSD(T)": "On restricted Hartree–Fock orbitals with a frozen core, in def2-TZVPP, plus MP2's change on going to def2-QZVPP. It isn't extrapolated to a complete basis. Transition metals' outer s and p shells, and the d shells of Ga to Br and In to I, are correlated in these valence bases with no counterpoise correction, which overbinds their saddles and complexes (by up to 26 kJ/mol, or 39%, in a few tests in MP2).", "thermal_terms": "Ideal gases at 1 bar, of rigid rotors with unscaled harmonic vibrations, each in one conformer. The entropy of modes under about 100 cm⁻¹ is damped by Grimme's formula. All the methods share these terms.", "rates": "Transition-state theory from the free reactants over each saddle, with Eckart's tunnelling. That is in series with their meeting, as hard spheres 5 Å across, and with the products' parting, by detailed balance with such a meeting (or for a single product, with its falling apart at kT/h). They're forward rates, in the limit of high pressure, with any complex in a steady state. An error of 10 kJ/mol changes one eightfold at 300 °C. The shared entropies' error can be tenfold too, and isn't in the spread."}, "known_errors": ["Against measurements on small molecules, ωB97M-V missed three of our five marks. Its reaction enthalpies are off by 7 kJ/mol on average (8%) in 27 cases with no transition metal, which passed, and by 20 (24%) in 14 with one, which missed. Its 16 rates of abstraction are off threefold on average, which passed. Its 12 other rates are off twentyfold, and their changes between like cases by 106%, which missed. The worst are its only two of transition metals: Ti(NMe2)4 with NH3 is ten million times too slow, for no known reason, and Fe(CO)4 with H2, which changes spin, 20,000 times too fast. Its 20 activation energies are off by 7 kJ/mol (42%), which missed. In that order CCSD(T), which lacks that Ti case, is off by 6%, 16%, elevenfold, eightfold and 21%. Four more cases have no calculated rate. Nearly all the rates are of silanes and germanes, and none is of Mo, W, Ru, Rh or Ir, nor of an exchange between centres, a silylation, an addition to an oxo or a transfer of O.", "In 47 random cases with a rate, most of them small, a separate search from other random starts gave one over ten times higher in 1 (2%), by 300,000 times, and over ten times lower in 2.", "DFT refines only the potential's lowest saddle for a stage, unless that fails. "], "molecules": {"SiBr4": {"spin": "singlet", "reacting_bonds": ["Si–Br 2.18 Å, order 1.26"], "charges_e": ["Si +0.25"], "dipole_D": 0.01, "symmetry_number": 12}, "AlH(CH3)2": {"spin": "singlet", "reacting_bonds": ["Al–H 1.59 Å, order 0.94"], "charges_e": ["Al +0.55"], "dipole_D": 0.75, "symmetry_number": 2}, "SiHBr3": {"spin": "singlet", "reacting_bonds": ["Si–H 1.47 Å, order 0.94"], "charges_e": ["Si +0.28"], "dipole_D": 0.7, "symmetry_number": 3}, "Al(CH3)2Br": {"spin": "singlet", "reacting_bonds": ["Al–Br 2.27 Å, order 1.12"], "charges_e": ["Al +0.55"], "dipole_D": 2.3, "symmetry_number": 2}}, "reaction_enthalpy_at_298_K_kJ_mol": {"ωB97M-V": -91.2, "PW6B95-D3(BJ)": -91.2, "PBE0-D3(BJ)": -91.5, "r²SCAN-D4": -94.4, "CCSD(T)": -93.9, "range": "3.2 kJ/mol, 3% of their mean size", "signs": "agree"}, "of_which_zero_point_kJ_mol": 6.9, "reaction_entropy_at_298_K_J_mol_K": 15.9, "ωB97M-V_reaction_free_energy_at_1_bar_kJ_mol": {"100 °C": -97.3, "200 °C": -99.1, "300 °C": -100.9, "400 °C": -102.7}, "paths": [{"whole_spin": "singlet", "tries": 128, "path": "The lowest found. A lower one may exist.", "stages": [{"imaginary_mode_cm-1": "158i", "enthalpy_over_the_free_reactants_at_298_K_kJ_mol": {"ωB97M-V": -4.0, "PW6B95-D3(BJ)": -11.1, "PBE0-D3(BJ)": -12.7, "r²SCAN-D4": -5.3, "range": "8.7 kJ/mol, 105% of their mean size", "signs": "agree"}, "of_which_zero_point_kJ_mol": 6.1, "entropy_at_298_K_J_mol_K": -170.8, "parting": ["Si–Br 2.25 Å, order 1.02", "Al–H 1.61 Å, order 0.73"], "forming": ["Si–H 2.24 Å, order 0.19", "Al–Br 2.62 Å, order 0.34"], "charge_on_the_first_reactants_atoms_e": 0.14, "structure_Å": "Br 0.00 0.00 0.00; Si -1.15 -1.46 -1.14; Br -3.21 -1.00 -1.70; Br 0.03 -2.51 -2.75; Br -1.38 -3.14 0.28; Al -0.09 -0.17 -3.94; C -1.19 -0.57 -5.50; H -1.41 0.35 -6.08; H -2.17 -1.00 -5.22; H -0.69 -1.27 -6.19; C 1.78 0.36 -3.99; H 2.24 0.35 -2.98; H 2.38 -0.32 -4.63; H 1.90 1.37 -4.40; H -0.90 0.22 -2.60"}, {"saddle_between": "an intermediate with both the old and the new bonds and the products' complex, by descents in DFT", "imaginary_mode_cm-1": "61i", "enthalpy_over_the_free_reactants_at_298_K_kJ_mol": {"ωB97M-V": -9.4, "PW6B95-D3(BJ)": -22.4, "PBE0-D3(BJ)": -25.2, "r²SCAN-D4": -21.2, "range": "15.8 kJ/mol, 81% of their mean size", "signs": "agree"}, "of_which_zero_point_kJ_mol": 10.6, "entropy_at_298_K_J_mol_K": -169.4, "parting": ["Si–Br 2.55 Å, order 0.61", "Al–H 1.75 Å, order 0.31"], "forming": ["Si–H 1.56 Å, order 0.61", "Al–Br 2.39 Å, order 0.69"], "other_bonds_between_the_two": ["Si–Al 2.95 Å, order 0.15"], "charge_on_the_first_reactants_atoms_e": -0.06, "structure_Å": "Br 0.00 0.00 0.00; Si -1.97 -0.55 0.90; Br -3.32 0.05 2.97; Br -3.43 -1.39 -0.52; Br -1.26 -2.33 2.04; Al -3.32 1.99 1.56; C -5.00 2.19 0.62; H -4.92 2.90 -0.22; H -5.35 1.22 0.22; H -5.78 2.57 1.31; C -2.03 3.29 2.19; H -2.39 3.80 3.10; H -1.07 2.81 2.45; H -1.83 4.06 1.43; H -2.36 0.92 0.56"}], "lowest_complexes_found": [{"what": "the products' complex", "enthalpy_over_the_free_reactants_at_298_K_kJ_mol": {"ωB97M-V": -119.4, "PW6B95-D3(BJ)": -122.3, "PBE0-D3(BJ)": -121.8, "r²SCAN-D4": -119.1, "range": "3.2 kJ/mol, 3% of their mean size", "signs": "agree"}, "entropy_at_298_K_J_mol_K": -149.8, "parting": ["Si–Br 3.62 Å, order 0.05", "Al–H 3.39 Å, order 0.00"], "forming": ["Si–H 1.46 Å, order 0.93", "Al–Br 2.30 Å, order 1.01"], "other_bonds_between_the_two": ["Br–Al 2.72 Å, order 0.29"], "charge_on_the_first_reactants_atoms_e": 0.0}, {"what": "an intermediate with both the old and the new bonds", "enthalpy_over_the_free_reactants_at_298_K_kJ_mol": {"ωB97M-V": -9.2, "PW6B95-D3(BJ)": -22.7, "PBE0-D3(BJ)": -25.7, "r²SCAN-D4": -20.2, "range": "16.5 kJ/mol, 85% of their mean size", "signs": "agree"}, "entropy_at_298_K_J_mol_K": -164.6, "parting": ["Si–Br 2.37 Å, order 0.81", "Al–H 1.70 Å, order 0.40"], "forming": ["Si–H 1.62 Å, order 0.53", "Al–Br 2.46 Å, order 0.57"], "other_bonds_between_the_two": ["Si–Al 2.91 Å, order 0.15"], "charge_on_the_first_reactants_atoms_e": -0.04}]}], "rates": {"°C": [100, 200, 300, 400], "log10_rate_constant_cm3_per_molecule_and_s": {"ωB97M-V": [-14.9, -14.9, -14.9, -14.9], "PW6B95-D3(BJ)": [-13.8, -14.0, -14.2, -14.2], "PBE0-D3(BJ)": [-13.6, -13.9, -14.0, -14.1], "r²SCAN-D4": [-14.7, -14.7, -14.7, -14.6], "range": [1.3, 1.0, 0.9, 0.8]}, "ωB97M-V_log10_chance_per_collision": [-5.4, -5.4, -5.5, -5.5], "ωB97M-V_limited_at_300_°C_by": "a saddle", "ωB97M-V_tunnelling_factor_at_the_highest_saddle": [1.0, 1.0, 1.0, 1.0]}, "doubts": ["Some of these results are doubtful; see the notes after them."], "notes_on_the_results": {"doubts": ["Its highest saddle lies below the free reactants in electronic energy, where transition-state theory overstates the rate. No barrier was sought on the way into the complex before it."]}, "run_times": ["search over shapes, conformers and spins, with the learned potential OrbMol-v2, 4 runs (5 to 10 atoms): 15 to 22 s each on 4 vCPUs (AMD EPYC, Intel Xeon).", "ωB97X-D3(BJ) relaxations and vibrations, and single points in four functionals, in PySCF, 2 runs (5 atoms): 151 to 312 s each on 8 vCPUs (AMD EPYC, Intel Xeon).", "ωB97X-D3(BJ) relaxations and vibrations, and single points in four functionals, in PySCF, 2 runs (10 atoms): 106 to 243 s each on 4 vCPUs (AMD EPYC).", "search for a reaction's path, with the learned potential OrbMol-v2, 2 runs (15 atoms): 238 to 326 s each on 16 vCPUs (AMD EPYC, Intel Xeon).", "ωB97X-D3(BJ) saddle search and vibrations, and single points in four functionals, in PySCF, 2 runs (15 atoms): 962 to 3,824 s each on 16 vCPUs (AMD EPYC).", "ωB97X-D3(BJ) relaxation of a complex, its vibrations, and single points in four functionals, in PySCF, 2 runs (15 atoms): 1,259 to 1,782 s each on 16 vCPUs (AMD EPYC).", "CCSD(T) in a triple-zeta basis, and MP2 in that and a quadruple-zeta one, in PySCF (5 atoms): 351 s on 16 vCPUs (AMD EPYC).", "CCSD(T) in a triple-zeta basis, and MP2 in that and a quadruple-zeta one, in PySCF (10 atoms): 158 s on 4 vCPUs (AMD EPYC).", "CCSD(T) in a triple-zeta basis, and MP2 in that and a quadruple-zeta one, in PySCF, 2 runs (5 to 10 atoms): 291 to 348 s each on 8 vCPUs (AMD EPYC)."]}